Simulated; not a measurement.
{"material": "Pnma GdScO₃(100) on Fm-3m CeO₂(110)", "family": "junctions of semiconductors and insulators", "design": {"substrate": "CeO2", "film": "GdScO3", "fit": 1}, "method": "One abrupt interface between two stoichiometric slabs in vacuum, at 0 K, with the film strained to the substrate. Indices are on the axes of each space group's standard setting. Each crystal was relaxed beforehand in r²SCAN+rVV10 in VASP. The learned potential PET-MAD ranked its faces and endings, and with D3 chose the arrangement, and but for magnetic metals and some other magnets set the film's thinning and inner displacements and each slab's far face, which DFT holds as they are. r²SCAN+rVV10 in our DFT code (PAW, 480 eV, dipole correction) relaxed up to 6 Å on each side of the interface, and the same atoms of each slab alone, for up to three pairs of endings. The values are those of the pair with the highest work of separation less the cost of its two cuts, which is the potential's less what the bare slabs gain in DFT. Band edges are those of the unstrained bulk crystals in HSE06, plus any spin–orbit shift from r²SCAN in VASP, lined up by the atoms' potentials in each slab's middle, and followed to the interface along any field there.", "check_against_measurements": {"summary": "The valence offsets were compared with published measurements on 103 pairs, whatever face was measured, and the conduction offsets on 40, many of them derived from measured gaps. They were 0.91 and 0.93 eV off (root mean square). Half of the valence offsets were within 0.38 eV, but 19 missed by over 1 eV, and the worst by 3.9 eV. Sorted afterwards, those with a face that is said to be made neutral by a partly filled plane, or with a warning of a field, did no better than predicting no change, and those with a gap of over 6 eV were about 1.2 eV off. The work and the dipole are unchecked. About a fifth of the library was added after this comparison: most of its magnets, ordered alloys and semimetals, every crystal of over 24 atoms, and those with Pr, Nd or a noble gas.", "properties": {"valence offset": {"bar": "missed, with a mean error in a change of 0.92 eV, against a bar of 0.35 and 1.76 for predicting no change", "least_change_taken_as_resolved": "0.95 eV"}, "conduction offset": {"bar": "missed, with a mean error in a change of 0.70 eV, against a bar of 0.35 and 1.42 for predicting no change", "least_change_taken_as_resolved": "0.95 eV"}}}, "known_limit": "Where our DFT code holds a lanthanide's 4f shell in the core, it uses pslibrary's PAW files with an added f projector. That projector was set by agreement with VASP, so a repeat in VASP isn't wholly independent.", "warnings": ["The 4f electrons of Gd are held in the core, as for a trivalent atom, by pslibrary's PAW files with an added f projector that was set by agreement with VASP.", "Nothing tests how far the two crystals would react in time, or whether this interface could be grown. Other faces, endings or oxygen contents can give very different values."], "substrate": {"formula": "CeO2", "space_group": "Fm-3m", "lattice_lengths_A": [5.422, 5.422, 5.422], "face": "(110)", "cells_in_the_ending": 1, "outer_planes_before_relaxing": "CeO₂, CeO₂ at 1.9 Å", "on_the_relaxed_bare_face": "each element's outermost atom lies at a depth of 0.0 Å for O and 0.1 Å for Ce", "hse06_gap_eV": 3.48, "r2scan_rvv10_gap_without_spin_orbit_coupling_eV": 2.23, "spin_orbit_coupling_included": true, "bare_ionisation_energy_eV": 6.05, "bare_electron_affinity_eV": 2.57}, "film": {"formula": "GdScO3", "space_group": "Pnma", "lattice_lengths_A": [5.74, 7.91, 5.451], "face": "(100)", "cells_in_the_ending": 1, "outer_planes_before_relaxing": "O₂, GdO at 0.8 Å, Sc₂O at 1.2 Å, Gd at 1.5 Å", "on_the_relaxed_bare_face": "each element's outermost atom lies at a depth of 0.0 Å for O, 0.6 Å for Gd and 0.9 Å for Sc", "note": "The lattice lengths are the unstrained crystal's, and the bare levels the strained film's.", "hse06_gap_eV": 6.28, "r2scan_rvv10_gap_without_spin_orbit_coupling_eV": 5.03, "spin_orbit_coupling_included": true, "bare_ionisation_energy_eV": 7.13, "bare_electron_affinity_eV": 0.85}, "fit": "1 cell of GdScO₃(100) on 2 of CeO₂(110), with [001] along [001], in 41.6 Å² and 130 atoms; the film is strained by −0.5% and −3.0% in the plane and +1.4% along its normal", "values": {"valence_offset_eV": -0.64, "conduction_offset_eV": 2.16, "work_of_separation_J_per_m2": 1.55, "shortest_distance_across_A": 2.19, "interface_dipole_eV": 0.43, "alignment": "straddling (type I), with the lower conduction edge in CeO₂ and the higher valence edge in CeO₂"}, "standard_errors": {}, "definitions": {"valence_offset_eV": "The film's valence edge less the substrate's.", "conduction_offset_eV": "The film's conduction edge less the substrate's.", "work_of_separation_J_per_m2": "The energy to part the interface into two relaxed slabs, with the film still strained.", "shortest_distance_across_A": "The shortest distance between an atom of the substrate and one of the film.", "interface_dipole_eV": "How far joining raises the film's levels against the substrate's, from where a common vacuum level puts them."}, "search": ["the learned potential PET-MAD, with D3's dispersion, relaxed 32 placings, and has a work of separation of 1.72 J/m² for this one", "CeO₂ ends, before relaxing and in one cell of its face, in CeO₂, CeO₂ at 1.9 Å", "GdScO₃ ends, before relaxing and in one cell of its face, in O₂, GdO at 0.8 Å, Sc₂O at 1.2 Å, Gd at 1.5 Å", "the potential has no spin, and was given Y in place of Gd"], "other_endings": [], "bonding": "shortest distance across 2.19 Å (Gd–O, the film's atom first); contacts within 1.17 times their covalent radii and 0.7 Å of both atoms' shortest: Gd–O 2.4 per nm² at 2.19 Å, O–Ce 4.8 per nm² at 2.32 Å", "structure": {"cell_A": [[0.0, 5.422, 0.0], [-7.668, 0.0, 0.0], [0.0, 0.0, 51.84]], "symbols": "Ce O O Ce O O Ce O O Ce O O Ce O O Ce O O Ce O O Ce O O Ce O O Ce O O Ce O O Ce O O Ce O O Ce O O Ce O O Ce O O Ce O O Ce O O Ce O O Ce O O O O Gd O Sc Sc O Gd O O O O Gd O Sc Sc O Gd O O O O Gd O Sc Sc O Gd O O O O Gd O Sc Sc O Gd O O O O Gd O Sc Sc O Gd O O O O Gd O Sc Sc O Gd O O O O Gd O Sc Sc O Gd O O", "substrate_atoms": 60, "positions_from_the_learned_potential_A": [[-1.92, 2.71, 6.85], [-3.84, 3.99, 6.72], [-7.67, 1.42, 6.72], [-3.83, 5.42, 8.48], [-1.91, 1.36, 8.59], [-1.92, 4.06, 8.59], [-1.92, 2.71, 10.55], [-3.84, 4.06, 10.51], [-3.83, 1.35, 10.51], [-0.0, 0.0, 12.42], [-1.92, 1.36, 12.42], [-1.92, 4.07, 12.42], [-1.92, 2.71, 14.34], [-0.0, 4.07, 14.34], [-3.83, 1.36, 14.34], [-3.83, 0.0, 16.25], [-1.92, 1.36, 16.25], [-1.92, 4.07, 16.25], [-1.92, 2.71, 18.17], [-3.83, 4.07, 18.17], [-0.0, 1.36, 18.17], [-3.84, 5.42, 20.05], [-1.92, 1.37, 20.05], [-1.92, 4.08, 20.08], [-1.92, 2.76, 22.0], [-3.87, 4.03, 21.93], [-3.72, 1.32, 22.08], [-3.9, 5.32, 23.81], [-1.91, 1.1, 24.66], [-1.91, 4.02, 23.77], [-5.75, 2.71, 6.85], [-0.01, 3.99, 6.72], [-3.83, 1.42, 6.72], [-7.67, 5.42, 8.48], [-5.75, 1.36, 8.59], [-5.75, 4.06, 8.59], [-5.75, 2.71, 10.55], [-0.0, 4.06, 10.51], [-7.67, 1.35, 10.51], [-3.83, 0.0, 12.42], [-5.75, 1.36, 12.42], [-5.75, 4.07, 12.42], [-5.75, 2.71, 14.34], [-3.83, 4.07, 14.34], [0.0, 1.36, 14.34], [0.0, 0.0, 16.25], [-5.75, 1.36, 16.25], [-5.75, 4.07, 16.25], [-5.75, 2.71, 18.17], [0.0, 4.07, 18.17], [-3.83, 1.36, 18.17], [-7.66, 5.41, 20.05], [-5.75, 1.33, 20.14], [-5.75, 4.06, 20.04], [-5.75, 2.65, 22.08], [-7.64, 4.03, 21.93], [-0.11, 1.32, 22.07], [-7.62, 5.32, 23.81], [-5.75, 1.16, 23.85], [-5.75, 3.98, 23.81], [-0.15, 1.13, 45.12], [-3.7, 1.13, 45.12], [-5.76, 0.47, 44.45], [-1.92, 3.71, 44.73], [-3.72, 2.93, 44.24], [-0.12, 2.93, 44.25], [-5.75, 2.6, 44.09], [-1.92, 0.32, 44.07], [-7.17, 4.69, 43.14], [-4.34, 4.69, 43.14], [-0.49, 2.09, 42.48], [-3.35, 2.09, 42.48], [-5.76, 3.24, 41.82], [-1.92, 5.07, 41.8], [-3.82, 0.35, 41.43], [-0.02, 0.36, 41.43], [-5.75, 1.08, 41.17], [-1.92, 3.0, 41.01], [-7.17, 4.14, 40.28], [-4.34, 4.13, 40.29], [-0.5, 1.43, 39.66], [-3.33, 1.4, 39.66], [-5.75, 0.3, 38.93], [-1.93, 3.81, 38.86], [-3.84, 3.1, 38.54], [-0.0, 3.1, 38.54], [-5.75, 2.39, 38.23], [-1.92, 0.49, 38.15], [-7.17, 4.78, 37.41], [-4.34, 4.81, 37.42], [-0.51, 2.1, 36.75], [-3.34, 2.07, 36.76], [-5.76, 3.2, 36.02], [-1.91, 5.1, 35.95], [-3.84, 0.39, 35.63], [-0.0, 0.39, 35.63], [-5.76, 1.1, 35.32], [-1.92, 3.01, 35.24], [-7.17, 4.11, 34.51], [-4.34, 4.14, 34.51], [-0.5, 1.43, 33.85], [-3.33, 1.4, 33.84], [-5.75, 0.3, 33.11], [-1.93, 3.81, 33.04], [-3.84, 3.1, 32.72], [-0.0, 3.1, 32.72], [-5.75, 2.39, 32.41], [-1.92, 0.49, 32.33], [-7.17, 4.78, 31.6], [-4.34, 4.81, 31.6], [-0.51, 2.08, 30.96], [-3.34, 2.09, 30.96], [-5.75, 3.2, 30.24], [-1.92, 5.12, 30.13], [-3.84, 0.42, 29.84], [-7.67, 0.41, 29.84], [-5.76, 1.11, 29.51], [-1.92, 3.0, 29.44], [-7.19, 4.12, 28.76], [-4.32, 4.12, 28.76], [-0.48, 1.49, 28.09], [-3.37, 1.48, 28.09], [-5.75, 0.43, 27.31], [-1.92, 3.65, 27.22], [-3.93, 3.2, 27.02], [-7.58, 3.2, 27.02], [-5.76, 2.46, 26.67], [-1.92, 0.38, 26.7], [-7.44, 5.02, 26.09], [-4.07, 5.02, 26.09]], "relaxed_positions_A": [[-1.92, 2.71, 6.85], [-3.84, 3.99, 6.72], [-7.67, 1.42, 6.72], [-3.83, 5.42, 8.48], [-1.91, 1.36, 8.59], [-1.92, 4.06, 8.59], [-1.92, 2.71, 10.55], [-3.84, 4.06, 10.51], [-3.83, 1.35, 10.51], [0.0, 0.0, 12.42], [-1.92, 1.36, 12.42], [-1.92, 4.07, 12.42], [-1.92, 2.71, 14.34], [0.0, 4.07, 14.34], [-3.83, 1.36, 14.34], [-3.83, 0.0, 16.25], [-1.92, 1.36, 16.25], [-1.92, 4.07, 16.25], [-1.92, 2.71, 18.17], [-3.83, 4.07, 18.17], [0.0, 1.36, 18.17], [-3.84, 5.41, 20.07], [-1.92, 1.36, 20.06], [-1.92, 4.08, 20.08], [-1.92, 2.74, 22.0], [-3.86, 4.02, 21.94], [-3.72, 1.32, 22.07], [-3.89, 5.31, 23.82], [-1.92, 1.1, 24.64], [-1.92, 4.02, 23.79], [-5.75, 2.71, 6.85], [-0.01, 3.99, 6.72], [-3.83, 1.42, 6.72], [-7.67, 5.42, 8.48], [-5.75, 1.36, 8.59], [-5.75, 4.06, 8.59], [-5.75, 2.71, 10.55], [-0.0, 4.06, 10.51], [-7.67, 1.35, 10.51], [-3.83, 0.0, 12.42], [-5.75, 1.36, 12.42], [-5.75, 4.07, 12.42], [-5.75, 2.71, 14.34], [-3.83, 4.07, 14.34], [0.0, 1.36, 14.34], [0.0, 0.0, 16.25], [-5.75, 1.36, 16.25], [-5.75, 4.07, 16.25], [-5.75, 2.71, 18.17], [0.0, 4.07, 18.17], [-3.83, 1.36, 18.17], [-7.67, 5.41, 20.07], [-5.75, 1.33, 20.14], [-5.75, 4.06, 20.05], [-5.75, 2.65, 22.08], [-7.64, 4.02, 21.94], [-0.12, 1.32, 22.07], [-7.62, 5.31, 23.82], [-5.75, 1.16, 23.84], [-5.75, 3.98, 23.82], [-0.15, 1.15, 45.21], [-3.69, 1.14, 45.21], [-5.75, 0.49, 44.54], [-1.92, 3.72, 44.82], [-3.72, 2.95, 44.34], [-0.12, 2.95, 44.34], [-5.75, 2.62, 44.18], [-1.92, 0.34, 44.16], [-7.17, 4.71, 43.23], [-4.34, 4.71, 43.23], [-0.49, 2.11, 42.57], [-3.35, 2.11, 42.57], [-5.76, 3.25, 41.91], [-1.92, 5.09, 41.89], [-3.82, 0.37, 41.53], [-0.02, 0.38, 41.53], [-5.75, 1.09, 41.26], [-1.92, 3.02, 41.11], [-7.17, 4.16, 40.37], [-4.34, 4.15, 40.38], [-0.5, 1.45, 39.76], [-3.33, 1.42, 39.75], [-5.75, 0.32, 39.02], [-1.93, 3.83, 38.95], [-3.84, 3.12, 38.63], [-0.0, 3.12, 38.63], [-5.75, 2.41, 38.32], [-1.92, 0.5, 38.24], [-7.17, 4.8, 37.51], [-4.34, 4.82, 37.51], [-0.51, 2.11, 36.84], [-3.34, 2.08, 36.85], [-5.76, 3.21, 36.12], [-1.91, 5.12, 36.04], [-3.84, 0.41, 35.72], [-0.0, 0.41, 35.72], [-5.76, 1.12, 35.41], [-1.92, 3.03, 35.33], [-7.17, 4.13, 34.6], [-4.34, 4.15, 34.6], [-0.5, 1.45, 33.94], [-3.33, 1.42, 33.93], [-5.75, 0.32, 33.21], [-1.93, 3.83, 33.13], [-3.84, 3.12, 32.81], [-0.0, 3.12, 32.81], [-5.75, 2.41, 32.5], [-1.92, 0.5, 32.42], [-7.17, 4.8, 31.69], [-4.34, 4.82, 31.69], [-0.48, 2.1, 31.04], [-3.36, 2.11, 31.04], [-5.75, 3.22, 30.32], [-1.92, 5.16, 30.17], [-3.84, 0.44, 29.91], [-7.67, 0.43, 29.91], [-5.75, 1.1, 29.61], [-1.92, 3.01, 29.49], [-7.21, 4.15, 28.81], [-4.3, 4.15, 28.81], [-0.45, 1.5, 28.16], [-3.39, 1.51, 28.16], [-5.75, 0.43, 27.37], [-1.92, 3.61, 27.22], [-3.93, 3.22, 27.06], [-7.58, 3.21, 27.05], [-5.75, 2.49, 26.72], [-1.92, 0.39, 26.72], [-7.45, 5.02, 26.12], [-4.06, 5.03, 26.12]], "largest_force_eV_per_A": 0.026}, "run_times": ["structure search with the learned potential PET-MAD and D3 (130 atoms): 207 s on 16 vCPUs (Intel Xeon).", "r²SCAN+rVV10 potentials and edges of a bulk crystal in our DFT code, 2 runs (3 to 20 atoms): 10 to 14 s each on 16 vCPUs (AMD EPYC).", "HSE06 band edges of a bulk crystal in our DFT code (3 atoms): 74 s on 16 vCPUs (AMD EPYC).", "HSE06 band edges of a bulk crystal in our DFT code (20 atoms): 62 s on 60 vCPUs (AMD EPYC).", "r²SCAN+rVV10 relaxation of a slab in our DFT code, 3 runs (60 to 130 atoms): 239 to 2,751 s each on 16 vCPUs (AMD EPYC, Intel Xeon).", "r²SCAN+rVV10 single point of a slab in our DFT code, 3 runs (60 to 130 atoms): 115 to 2,130 s each on 16 vCPUs (AMD EPYC, Intel Xeon)."]}